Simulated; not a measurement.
{"film": "amorphous In–Ga–Zn oxide (In:Ga:Zn = 1:4:1)", "defect": "one added Cl", "series": "Added Cl atoms in amorphous In–Ga–Zn oxide (In:Ga:Zn = 1:4:1), from site to site", "method": "Plane-wave PAW DFT in our DFT code, at the one k-point (¼, ¼, ¼) and at the film's own fixed lattice. r²SCAN found the structures, with the middle of a smooth cutoff at 330 eV in the searches and then at 540 eV. HSE06, DD-PBE0 and HISS are single points at those structures, at 510 eV. DD-PBE0 has 1/ε∞ = 0.294 of exact exchange, by the film's calculated ε∞, and HISS is a double range-separated hybrid. An even number of electrons was relaxed without spin, and then tested for a lower magnetic state in r²SCAN, but not in the hybrids. \"HSE06, relaxed\" is no single point, but has each structure converged again in HSE06. At each charge DFT relaxed starting structures about the site. Where a first round of those gave a form of the wanted sort, with an even number of electrons, a learned potential proposed more. The lowest form of that sort was taken, which needn't be the lowest in the cell. Where hops were searched, it then settled, step by step, into any lower minimum that it reaches with its charge kept, either over less than 0.2 eV or, if that minimum is no hop away, by a way no higher than its lowest hop. The film wasn't annealed about it. Only the ion Cl⁻ was searched, between the film's atoms or in the place of an O that it pushes out. The first starts lay within about 3.5 Å of the chosen O, and were followed wherever they relaxed to. A hop moves the defect by over 1.5 Å, or changes which anions are bonded to each other. It keeps its charge all the way, and in r²SCAN has a barrier back of at least 0.15 eV. Ways on which the charge leaves for a band weren't aimed at, and don't count. A move of under 2.5 Å counts only if the ion both loses a metal and gains one. Changing places with an O was hardly searched. A hop may only cross the void that it's in, and leaving that can take several times as much, so the lowest doesn't show how mobile it is. A hop's barrier is r²SCAN's highest saddle over the start, with no zero-point energy or correction for images. Where it has several, those within 0.1 eV of that one were tested too, and some lower ones, as where its prefactor is large. Its rate adds the waiting time over any of them that lengthens the wait by a quarter or more in some method. An untested one may still be the slowest. A rate is along that one way, and counts no time in any minimum but the start. A hop's end may fall further. A single hop may be undone, so these aren't the activation energies of diffusion. Climbing-image nudged elastic bands (NEBs) ran towards the likeliest neighbouring minima. A saddle was sought at each hump, and any that converged was relaxed down both sides, until saddles, or NEBs with no hump, joined the two ends, or a few rounds had run. The lowest hops found are given, with each sort of end in turn. Rates are from harmonic transition-state theory with quantum modes and no thermal expansion, times Skodje and Truhlar's tunnelling factor for a parabolic barrier. A prefactor is one saddle's rate divided by exp(−barrier/kT), so it includes the zero-point energy, which the barrier leaves out. Every method's rate has r²SCAN's prefactor, in which any other mode within 15 cm⁻¹ of zero counts as 15. The modes are the whole cell's, at the lower cutoff. Structures and charges are r²SCAN's. A way that was still unjoined after a few rounds of NEBs was dropped, unless those put it under every joined hop, in which case more were run. In, Ga and Zn count as bonded to O, F or N within 2.65, 2.35 and 2.5 Å, and to Cl within 0.35 more. Two anions are bonded within 2.1 Å, or 2.3 with Cl. A metal's count of O leaves out an added O₂. Its bond to O is broken or made if it passes that length by 0.15 Å on both sides.", "film's_making": "The film is modelled by 8 cubic, periodic and stoichiometric cells of 174 atoms, with no surface and no hydrogen of their own. A learned potential cooled each from a melt, at 10 K/ps from 1,900 to 700 K, at no pressure. r²SCAN relaxed the cells to zero pressure, though a cube keeps a shear stress of about 1 GPa, and aged them: it put a vacancy (neutral, and +2) or a proton at each O, or a hydride beside each metal atom, relaxed, undid that and relaxed again, and kept any form that was over 0.04 eV lower with no O–O or metal–metal bond. A wider search can still find lower ones. A sputtered or ALD film isn't made so, and its structure may differ.", "known_errors": "At 14 sites of seven such defects in two compositions, r²SCAN's search was repeated with about twice the starts and paths. Two, of F and Cl in an O's place, found lower starts and hadn't ended. Of the others' 14 lowest barriers, eight stayed within 0.05 eV, and six fell, by 3 to 23%, so a lower hop is often missed. Converged again in cells four times as large, in r²SCAN at the lower cutoff, 13 barriers moved by 0.06 eV (root mean square; 4% of their mean), and one of them by about 20%. Another, which moves 26 atoms, didn't converge there. At the same structures, 94 r²SCAN barriers, none of them O₂'s, differed in VASP by 0.05 eV (root mean square; 4% of their mean), and the oxide ion's by 9%. Against the RPA at the same structures, 131 barriers of F, Cl, N₂ and the oxide ion differed by 8% in r²SCAN, 4% in HSE06, 5% in DD-PBE0 and 14% in HISS (root mean squares, over their mean of 1.3 eV). These defects' prefactors weren't tested, and nor was the harmonic approximation.", "lab_check": "We know of no measured barrier or rate that is surely this defect's, so these values are unchecked.", "cell": {"atoms": "In12 Ga48 Zn12 O102", "side_Å": 12.87, "film's_density_g/cm³": 5.53}, "site": "cell 4, site 108, an O that was chosen at random, apart from its cell's others", "charges": [{"charge": "−1", "start": {"it_is": "a chloride ion", "its_anions": [{"atom": "Cl", "its_metals_(and_how_many_O_each_has)": "Ga at 2.37 Å (4 O), Ga at 2.40 Å (4 O), In at 2.93 Å (5 O)", "Bader_charge_e": -0.66}]}, "search": "21 relaxations at neighbouring places, 25 NEBs and 25 saddles, some of which may be the same", "hops": [{"hop": "Cl changes places with an O", "its_move_Å": 2.79, "its_metals": {"kept": "Ga", "lost": "InGa", "gained": "Zn2"}, "saddles_on_the_way": 2, "film's_change": {"furthest_move": "O by 2.93 Å", "move_over_0.5_Å": "2 O, 1 Cl, 1 Zn and 1 Ga", "bonds_broken": "1 Ga–O and 2 Zn–O", "bonds_made": "3 Ga–O and 3 Zn–O"}, "saddle": {"its_unstable_mode_moves_most": "O", "its_anions": [{"atom": "Cl", "its_metals_(and_how_many_O_each_has)": "Ga at 2.43 Å (4 O), Ga at 2.57 Å (4 O), In at 2.76 Å (5 O)", "Bader_charge_e": -0.68}], "moving_O's_metals": "Ga at 1.84 Å (4 O), Ga at 1.89 Å (5 O), Ga at 2.24 Å (5 O)", "atoms_within_3.5_Å_of_the_moving_O_xyz": "O 0.00 0.00 0.00; Ga 0.71 0.04 -1.69; Ga -0.37 -1.20 1.41; Ga -1.42 1.17 1.27; O -2.22 -0.51 1.06; O -0.34 0.34 2.56; O 1.95 1.37 -1.10; O -0.49 1.49 -2.20; O -0.90 2.66 0.27; Cl 0.63 -2.37 -1.42; O 1.26 -2.01 1.68; Ga 0.70 2.74 -0.78; Ga 3.03 0.81 0.24; Zn -2.38 1.31 -1.75; Ga -3.12 -1.41 -0.22", "imaginary_wavenumber_cm⁻¹": 81}, "end": {"it_is": "a chloride ion", "its_anions": [{"atom": "Cl", "its_metals_(and_how_many_O_each_has)": "Zn at 2.27 Å (3 O), Ga at 2.39 Å (4 O), Zn at 2.72 Å (4 O)", "Bader_charge_e": -0.66}]}, "end_over_the_start_eV": {"r²SCAN": 0.17, "HSE06": 0.11, "DD-PBE0": 0.08, "HISS": 0.01, "HSE06, relaxed": 0.11}, "barrier_eV": {"r²SCAN": 1.48, "HSE06": 1.48, "DD-PBE0": 1.47, "HISS": 1.45, "HSE06, relaxed": 1.49}, "barrier's_range_across_methods": {"eV": 0.04, "percent_of_their_mean": 3}, "repeats": [{"method": "r²SCAN in VASP 6.6.1, with its usual PAW potentials (In_d, Ga_d, Zn, O and Cl), at 600 eV and at the same k-point and structures. Where a filled level lies within 0.5 eV of the conduction edge, the lower of a singlet and a triplet is taken. A charged cell's PBEsol start warns of BRMIX, as it begins from neutral atoms.", "barrier_eV": 1.51}], "zero-point_change_eV": 0.02, "rates": {"100 °C": {"prefactor_THz": 1.1, "log10_of_the_rate_per_second": {"r²SCAN": -8.0, "HSE06": -8.0, "DD-PBE0": -7.9, "HISS": -7.5, "HSE06, relaxed": -8.1}, "range_in_decades": 0.6}, "250 °C": {"prefactor_THz": 1.3, "log10_of_the_rate_per_second": {"r²SCAN": -2.2, "HSE06": -2.2, "DD-PBE0": -2.1, "HISS": -1.8, "HSE06, relaxed": -2.2}, "range_in_decades": 0.4}, "400 °C": {"prefactor_THz": 1.4, "log10_of_the_rate_per_second": {"r²SCAN": 1.1, "HSE06": 1.0, "DD-PBE0": 1.1, "HISS": 1.3, "HSE06, relaxed": 1.0}, "range_in_decades": 0.3}}}, {"hop": "Cl moves to another place", "its_move_Å": 3.79, "its_metals": {"kept": "Ga", "lost": "InGa", "gained": "Zn"}, "saddles_on_the_way": 2, "film's_change": {"furthest_move": "Cl by 3.79 Å", "move_over_0.5_Å": "1 Cl, 9 O, 2 Ga and 2 Zn", "bonds_broken": "2 Ga–O and 3 Zn–O", "bonds_made": "5 Ga–O and 3 Zn–O"}, "saddle": {"its_unstable_mode_moves_most": "Zn", "its_anions": [{"atom": "Cl", "its_metals_(and_how_many_O_each_has)": "Ga at 2.35 Å (4 O), Ga at 2.37 Å (4 O), In at 2.62 Å (5 O)", "Bader_charge_e": -0.67}], "moving_O's_metals": "Ga at 1.89 Å (4 O), Ga at 2.07 Å (6 O), In at 2.14 Å (5 O)", "atoms_within_3.5_Å_of_the_moving_O_xyz": "O 0.00 0.00 0.00; Ga -0.51 0.38 1.79; Ga -0.42 0.61 -1.93; In 0.61 -2.00 -0.46; O -0.20 2.39 -1.19; O -2.36 0.71 -1.12; O 0.25 -1.09 -2.49; Cl 0.76 -1.60 2.13; O 2.52 -1.10 -0.98; Zn 2.75 0.80 -0.59; O -1.45 2.03 1.59; Zn -2.56 -1.31 -1.01; Ga -1.80 2.47 -0.23; O -1.24 -2.79 -1.01; O -1.72 -0.64 2.74; O 0.57 1.47 3.03", "imaginary_wavenumber_cm⁻¹": 68}, "end": {"it_is": "a chloride ion", "its_anions": [{"atom": "Cl", "its_metals_(and_how_many_O_each_has)": "Ga at 2.34 Å (4 O), Zn at 2.51 Å (4 O)", "Bader_charge_e": -0.68}]}, "end_over_the_start_eV": {"r²SCAN": 0.01, "HSE06": 0.01, "DD-PBE0": 0.05, "HISS": 0.13, "HSE06, relaxed": 0.01}, "barrier_eV": {"r²SCAN": 2.24, "HSE06": 2.31, "DD-PBE0": 2.36, "HISS": 2.51, "HSE06, relaxed": 2.3}, "barrier's_range_across_methods": {"eV": 0.27, "percent_of_their_mean": 11}, "zero-point_change_eV": -0.06, "rates": {"100 °C": {"prefactor_THz": 250.0, "log10_of_the_rate_per_second": {"r²SCAN": -15.8, "HSE06": -16.7, "DD-PBE0": -17.5, "HISS": -19.4, "HSE06, relaxed": -16.7}, "range_in_decades": 3.6}, "250 °C": {"prefactor_THz": 200.0, "log10_of_the_rate_per_second": {"r²SCAN": -7.3, "HSE06": -7.9, "DD-PBE0": -8.5, "HISS": -9.9, "HSE06, relaxed": -7.9}, "range_in_decades": 2.6}, "400 °C": {"prefactor_THz": 180.0, "log10_of_the_rate_per_second": {"r²SCAN": -2.5, "HSE06": -3.0, "DD-PBE0": -3.4, "HISS": -4.5, "HSE06, relaxed": -3.0}, "range_in_decades": 2.0}}, "notes": ["Much of the cell rearranges on the way, so its barrier and prefactor may depend strongly on the cell's size."]}], "barriers_of_the_other_hops_that_were_found,_in_r²SCAN_at_the_lower_cutoff_eV": [2.58, 2.65]}], "note_on_the_runs": "A run of rough relaxations has up to four, with the time of all and the steps of the longest.", "run_times": ["rough r²SCAN relaxations of a search, in our DFT code, 6 runs (175 atoms): 98 to 1,211 s each on 4 vCPUs (AMD EPYC, Intel Xeon).", "rough r²SCAN bands, with their saddles and descents, in our DFT code, 25 runs (175 atoms): 297 to 5,894 s each on 4 vCPUs (AMD EPYC, AMD EPYC 9755, Intel Xeon).", "r²SCAN saddle search and single point, in our DFT code, 2 runs (175 atoms): 587 to 634 s each on 8 vCPUs (Intel Xeon).", "single points in HSE06, DD-PBE0, HISS, with the search for lower states, in our DFT code, 4 runs (175 atoms): 40 to 44 s each on one H100.", "HSE06 saddle search and single point, in our DFT code, 2 runs (175 atoms): 28 to 29 s each on one H100.", "r²SCAN relaxation and single point, in our DFT code, 2 runs (175 atoms): 281 to 282 s each on 8 vCPUs (AMD EPYC 9755).", "HSE06 relaxation and single point, in our DFT code, 2 runs (175 atoms): 24 to 26 s each on one H100.", "the whole cell's rough r²SCAN force constants, by finite differences, in our DFT code, 4 runs (175 atoms): 198 to 266 s each on one H100.", "single points in r²SCAN, HSE06, DD-PBE0, HISS, with the search for lower states, in our DFT code, 2 runs (175 atoms): 44 to 78 s each on one H100."]}